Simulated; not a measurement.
{"reaction": "PtCl2(CO)2 + Si2Cl6 → Pt(SiCl3)Cl(CO)2 + SiCl4", "what": "Silylation in the gas: Cl on Pt changes places with SiCl3 on the Si of Si2Cl6.", "about": "One reaction of two uncharged molecules in the gas. The first is a precursor for atomic layer or chemical vapour deposition, a fragment of one or the product of its earlier exchanges, and the other a co-reactant, etchant, by-product or radical that it may meet. Such reactions run where doses overlap, and are only analogues of those on a surface. The reaction was listed by rule, so the same pair may react faster in another way, and its molecules may never have been made. Each is taken as a monomer, though some, such as BH3 and many of Al's, dimerise. Formulas show which atoms are joined, and no multiple bonds.", "method": {"program": "PySCF 2.15.1, in Gaussian basis sets with density fitting. Elements beyond Kr have scalar-relativistic core potentials, and lighter ones no relativity.", "search": "The learned potential OrbMol-v2 searched each molecule's shapes, conformers and spins. It sought the path from random guesses with the bonds half made, and by drawing the free molecules together, and followed each saddle down on both sides. Isomers of one complex are taken to interconvert freely.", "structures": "The lowest few forms of each molecule and the lowest path's saddles were relaxed in ωB97X-D3(BJ), in def2-TZVP with def2-SVP on C and H. So were that path's intermediates, and the reactants' complex and the deepest one where the potential binds them by over 34 kJ/mol, in one whole spin. That functional also gave the harmonic vibrations (by finite differences), the dipoles, the Mayer bond orders and the Hirshfeld charges, whose free atoms are spherical, spin-restricted Hartree–Fock ones.", "energies": "Single points on those structures in def2-TZVPD, with no counterpoise correction. ωB97M-V is the main method, and each molecule has the spin that is lowest in it. Open shells are unrestricted, and so is a singlet saddle, pair's complex or molecule with a partly filled d shell, where ωB97X-D3(BJ) finds that lower. Those states were tested for stability only in that functional, from which the others start. The d⁰ molecules of Cr, Ru and Os were tested too, unless a doubt says otherwise, but are taken as open shells only where all four functionals prefer that by 8 kJ/mol or more, since exact exchange favours it. Other singlet molecules are restricted and untested. r²SCAN has no exact exchange, and usually puts barriers too low. Spin–orbit coupling is left out, but for the levels of free O, OH and halogen atoms, which are from separate first-order PBE0 runs in our DFT code.", "CCSD(T)": "On restricted Hartree–Fock orbitals with a frozen core, in def2-TZVPP, plus MP2's change on going to def2-QZVPP. It isn't extrapolated to a complete basis. Transition metals' outer s and p shells, and the d shells of Ga to Br and In to I, are correlated in these valence bases with no counterpoise correction, which overbinds their saddles and complexes (by up to 26 kJ/mol, or 39%, in a few tests in MP2).", "thermal_terms": "Ideal gases at 1 bar, of rigid rotors with unscaled harmonic vibrations, each in one conformer. The entropy of modes under about 100 cm⁻¹ is damped by Grimme's formula. All the methods share these terms.", "rates": "Transition-state theory from the free reactants over each saddle, with Eckart's tunnelling. That is in series with their meeting, as hard spheres 5 Å across, and with the products' parting, by detailed balance with such a meeting (or for a single product, with its falling apart at kT/h). They're forward rates, in the limit of high pressure, with any complex in a steady state. An error of 10 kJ/mol changes one eightfold at 300 °C. The shared entropies' error can be tenfold too, and isn't in the spread."}, "known_errors": ["Against measurements on small molecules, ωB97M-V missed three of our five marks. Its reaction enthalpies are off by 7 kJ/mol on average (8%) in 27 cases with no transition metal, which passed, and by 20 (24%) in 14 with one, which missed. Its 16 rates of abstraction are off threefold on average, which passed. Its 12 other rates are off twentyfold, and their changes between like cases by 106%, which missed. The worst are its only two of transition metals: Ti(NMe2)4 with NH3 is ten million times too slow, for no known reason, and Fe(CO)4 with H2, which changes spin, 20,000 times too fast. Its 20 activation energies are off by 7 kJ/mol (42%), which missed. In that order CCSD(T), which lacks that Ti case, is off by 6%, 16%, elevenfold, eightfold and 21%. Four more cases have no calculated rate. Nearly all the rates are of silanes and germanes, and none is of Mo, W, Ru, Rh or Ir, nor of an exchange between centres, a silylation, an addition to an oxo or a transfer of O.", "In 47 random cases with a rate, most of them small, a separate search from other random starts gave one over ten times higher in 1 (2%), by 300,000 times, and over ten times lower in 2.", "DFT refines only the potential's lowest saddle for a stage, unless that fails. "], "molecules": {"PtCl2(CO)2": {"spin": "singlet", "reacting_bonds": ["Pt–Cl 2.28 Å, order 0.81"], "charges_e": ["Pt +0.33"], "dipole_D": 5.68, "symmetry_number": 2}, "Si2Cl6": {"spin": "singlet", "reacting_bonds": ["Si–Si 2.31 Å, order 0.90"], "charges_e": ["Si +0.24"], "dipole_D": 0.0, "symmetry_number": 6}, "Pt(SiCl3)Cl(CO)2": {"spin": "singlet", "reacting_bonds": ["Pt–Si 2.31 Å, order 0.91"], "charges_e": ["Pt +0.21"], "dipole_D": 1.18, "symmetry_number": 2}, "SiCl4": {"spin": "singlet", "reacting_bonds": ["Si–Cl 2.02 Å, order 1.25"], "charges_e": ["Si +0.34"], "dipole_D": 0.01, "symmetry_number": 12}}, "reaction_enthalpy_at_298_K_kJ_mol": {"ωB97M-V": -134.4, "PW6B95-D3(BJ)": -118.9, "PBE0-D3(BJ)": -113.1, "r²SCAN-D4": -109.4, "CCSD(T)": -126.1, "range": "25.0 kJ/mol, 21% of their mean size", "signs": "agree"}, "of_which_zero_point_kJ_mol": -0.2, "reaction_entropy_at_298_K_J_mol_K": -8.4, "ωB97M-V_reaction_free_energy_at_1_bar_kJ_mol": {"100 °C": -131.4, "200 °C": -130.7, "300 °C": -130.1, "400 °C": -129.5}, "paths": [{"whole_spin": "singlet", "tries": 176, "path": "The lowest found. A lower one may exist.", "stages": [{"saddle_between": "the reactants' complex and the products' complex, by descents in DFT", "imaginary_mode_cm-1": "172i", "enthalpy_over_the_free_reactants_at_298_K_kJ_mol": {"ωB97M-V": 182.8, "PW6B95-D3(BJ)": 169.5, "PBE0-D3(BJ)": 179.6, "r²SCAN-D4": 189.9, "range": "20.4 kJ/mol, 11% of their mean size", "signs": "agree"}, "of_which_zero_point_kJ_mol": 1.1, "entropy_at_298_K_J_mol_K": -200.4, "parting": ["Pt–Cl 2.49 Å, order 0.38", "Si–Si 2.59 Å, order 0.69"], "forming": ["Pt–Si 2.71 Å, order 0.19", "Si–Cl 2.14 Å, order 0.86"], "charge_on_the_first_reactants_atoms_e": 0.38, "structure_Å": "Pt 0.00 0.00 0.00; C -1.22 -1.46 -0.38; O -1.99 -2.22 -0.68; C 0.49 0.24 -1.81; O 0.85 0.36 -2.87; Cl 1.23 1.90 0.29; Cl -1.23 0.54 2.09; Cl 3.44 -0.75 0.28; Si 1.81 -1.72 1.05; Cl 2.56 -2.86 2.60; Cl 1.35 -3.15 -0.39; Si 0.19 -0.86 2.87; Cl -0.80 -2.66 2.39; Cl 1.84 0.36 3.27; Cl -0.39 -0.96 4.86"}], "lowest_complexes_found": [{"what": "the reactants' complex", "enthalpy_over_the_free_reactants_at_298_K_kJ_mol": {"ωB97M-V": -20.4, "PW6B95-D3(BJ)": -21.8, "PBE0-D3(BJ)": -20.2, "r²SCAN-D4": -16.8, "range": "5.0 kJ/mol, 25% of their mean size", "signs": "agree"}, "entropy_at_298_K_J_mol_K": -156.6, "parting": ["Pt–Cl 2.29 Å, order 0.80", "Si–Si 2.31 Å, order 0.90"], "forming": ["Pt–Si 4.46 Å, order 0.00", "Si–Cl 5.38 Å, order 0.00"], "charge_on_the_first_reactants_atoms_e": -0.04}]}], "rates": {"°C": [100, 200, 300, 400], "log10_rate_constant_cm3_per_molecule_and_s": {"ωB97M-V": [-42.5, -36.9, -33.2, -30.6], "PW6B95-D3(BJ)": [-40.6, -35.4, -32.0, -29.5], "PBE0-D3(BJ)": [-42.0, -36.5, -32.9, -30.3], "r²SCAN-D4": [-43.5, -37.7, -33.8, -31.1], "range": [2.9, 2.3, 1.8, 1.6]}, "ωB97M-V_log10_chance_per_collision": [-32.7, -27.2, -23.5, -21.0], "ωB97M-V_limited_at_300_°C_by": "a saddle", "ωB97M-V_tunnelling_factor_at_the_highest_saddle": [1.0, 1.0, 1.0, 1.0]}, "run_times": ["search over shapes, conformers and spins, with the learned potential OrbMol-v2, 4 runs (5 to 10 atoms): 10 to 36 s each on 4 vCPUs (AMD EPYC, Intel Xeon).", "ωB97X-D3(BJ) relaxations and vibrations, and single points in four functionals, in PySCF, 2 runs (7 to 10 atoms): 1,823 to 2,332 s each on 16 vCPUs (AMD EPYC).", "ωB97X-D3(BJ) relaxations and vibrations, and single points in four functionals, in PySCF, 2 runs (5 to 8 atoms): 105 to 576 s each on 8 vCPUs (AMD EPYC).", "search for a reaction's path, with the learned potential OrbMol-v2, 2 runs (15 atoms): 561 to 681 s each on 16 vCPUs (AMD EPYC).", "ωB97X-D3(BJ) saddle search and vibrations, and single points in four functionals, in PySCF (15 atoms): 9,807 s on 32 vCPUs (AMD EPYC).", "ωB97X-D3(BJ) relaxation of a complex, its vibrations, and single points in four functionals, in PySCF (15 atoms): 4,295 s on 32 vCPUs (AMD EPYC).", "CCSD(T) in a triple-zeta basis, and MP2 in that and a quadruple-zeta one, in PySCF, 2 runs (7 to 8 atoms): 822 to 1,452 s each on 16 vCPUs (AMD EPYC).", "CCSD(T) in a triple-zeta basis, and MP2 in that and a quadruple-zeta one, in PySCF (10 atoms): 4,093 s on 32 vCPUs (AMD EPYC).", "CCSD(T) in a triple-zeta basis, and MP2 in that and a quadruple-zeta one, in PySCF (5 atoms): 164 s on 8 vCPUs (AMD EPYC)."]}